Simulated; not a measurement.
{"material": "F-43m BAs(110) on Cmcm Sr₂Ta₂O₇(010)", "family": "junctions of semiconductors and insulators", "design": {"substrate": "Sr2Ta2O7", "film": "BAs", "fit": 1}, "method": "One abrupt interface between two stoichiometric slabs in vacuum, at 0 K, with the film strained to the substrate. Indices are on the axes of each space group's standard setting. Each crystal was relaxed beforehand in r²SCAN+rVV10 in VASP. The learned potential PET-MAD ranked its faces and endings, and with D3 chose the arrangement, and but for magnetic metals and some other magnets set the film's thinning and inner displacements and each slab's far face, which DFT holds as they are. r²SCAN+rVV10 in our DFT code (PAW, 480 eV, dipole correction) relaxed up to 6 Å on each side of the interface, and the same atoms of each slab alone, for up to three pairs of endings. The values are those of the pair with the highest work of separation less the cost of its two cuts, which is the potential's less what the bare slabs gain in DFT. Band edges are those of the unstrained bulk crystals in HSE06, plus any spin–orbit shift from r²SCAN in VASP, lined up by the atoms' potentials in each slab's middle, and followed to the interface along any field there.", "check_against_measurements": {"summary": "The valence offsets were compared with published measurements on 103 pairs, whatever face was measured, and the conduction offsets on 40, many of them derived from measured gaps. They were 0.91 and 0.93 eV off (root mean square). Half of the valence offsets were within 0.38 eV, but 19 missed by over 1 eV, and the worst by 3.9 eV. Sorted afterwards, those with a face that is said to be made neutral by a partly filled plane, or with a warning of a field, did no better than predicting no change, and those with a gap of over 6 eV were about 1.2 eV off. The work and the dipole are unchecked. About a fifth of the library was added after this comparison: most of its magnets, ordered alloys and semimetals, every crystal of over 24 atoms, and those with Pr, Nd or a noble gas.", "properties": {"valence offset": {"bar": "missed, with a mean error in a change of 0.92 eV, against a bar of 0.35 and 1.76 for predicting no change", "least_change_taken_as_resolved": "0.95 eV"}, "conduction offset": {"bar": "missed, with a mean error in a change of 0.70 eV, against a bar of 0.35 and 1.42 for predicting no change", "least_change_taken_as_resolved": "0.95 eV"}}}, "known_limit": "Our DFT code often warns that a k-mesh, which is shifted off Γ, lacks the crystal's symmetry. For 107 bulk crystals with that warning, the HSE06 gaps were within 0.1 eV of VASP's. Its effect on the slabs is untested.", "warnings": ["Nothing tests how far the two crystals would react in time, or whether this interface could be grown. Other faces, endings or oxygen contents can give very different values."], "caution": "Some of these results are doubtful; see the notes after them.", "substrate": {"formula": "Sr2Ta2O7", "space_group": "Cmcm", "lattice_lengths_A": [3.955, 27.185, 5.689], "face": "(010)", "cells_in_the_ending": 1, "outer_planes_before_relaxing": "SrO₂, TaO at 1.6 Å", "on_the_relaxed_bare_face": "each element's outermost atom lies at a depth of 0.0 Å for O, 0.5 Å for Sr and 1.2 Å for Ta", "hse06_gap_eV": 4.36, "r2scan_rvv10_gap_without_spin_orbit_coupling_eV": 3.43, "spin_orbit_coupling_included": true, "bare_ionisation_energy_eV": 7.55, "bare_electron_affinity_eV": 3.2}, "film": {"formula": "BAs", "space_group": "F-43m", "lattice_lengths_A": [4.78, 4.78, 4.78], "face": "(110)", "cells_in_the_ending": 1, "outer_planes_before_relaxing": "BAs, BAs at 1.7 Å", "on_the_relaxed_bare_face": "each element's outermost atom lies at a depth of 0.0 Å for As and 0.6 Å for B", "note": "The lattice lengths are the unstrained crystal's, and the bare levels the strained film's.", "hse06_gap_eV": 1.75, "r2scan_rvv10_gap_without_spin_orbit_coupling_eV": 1.34, "spin_orbit_coupling_included": true, "bare_ionisation_energy_eV": 5.19, "bare_electron_affinity_eV": 3.44}, "fit": "3 cells of BAs(110) on 2 of Sr₂Ta₂O₇(010), with [1-1-2] along [001], in 45.0 Å² and 172 atoms; the film is strained by −2.8% and −4.5% in the plane and +1.3% along its normal", "values": {"valence_offset_eV": 2.04, "conduction_offset_eV": -0.56, "work_of_separation_J_per_m2": 0.36, "shortest_distance_across_A": 3.01, "interface_dipole_eV": -0.31, "alignment": "straddling (type I), with the lower conduction edge in BAs and the higher valence edge in BAs"}, "standard_errors": {}, "definitions": {"valence_offset_eV": "The film's valence edge less the substrate's.", "conduction_offset_eV": "The film's conduction edge less the substrate's.", "work_of_separation_J_per_m2": "The energy to part the interface into two relaxed slabs, with the film still strained.", "shortest_distance_across_A": "The shortest distance between an atom of the substrate and one of the film.", "interface_dipole_eV": "How far joining raises the film's levels against the substrate's, from where a common vacuum level puts them."}, "search": ["the learned potential PET-MAD, with D3's dispersion, relaxed 32 placings, and has a work of separation of 0.43 J/m² for this one", "Sr₂Ta₂O₇ ends, before relaxing and in one cell of its face, in SrO₂, TaO at 1.6 Å", "BAs ends, before relaxing and in one cell of its face, in BAs, BAs at 1.7 Å"], "other_endings": [], "bonding": "shortest distance across 3.01 Å (As–O, the film's atom first); contacts within 1.17 times their covalent radii and 0.7 Å of both atoms' shortest: As–Sr 4.4 per nm² at 3.40–3.49 Å", "structure": {"cell_A": [[0.0, 5.689, 0.0], [-7.91, 0.0, 0.0], [0.0, 0.0, 64.0]], "symbols": "Sr O O Ta O O O Ta Sr O O O O Sr Ta O O O Ta O O Sr Sr O O Ta O O O Ta Sr O O O O Sr Ta O O O Ta O O Sr Sr O O Ta O O O Ta Sr O O O O Sr Ta O O O Ta O O Sr Sr O O Ta O O O Ta Sr O O O O Sr Ta O O O Ta O O Sr B As B As B As B As B As B As B As B As B As B As B As B As B As B As B As B As B As B As B As B As B As B As B As B As B As B As B As B As B As B As B As B As B As B As B As B As B As B As B As B As B As B As", "substrate_atoms": 88, "positions_from_the_learned_potential_A": [[-3.95, 4.26, 7.36], [-1.98, 2.86, 6.86], [-1.98, 5.66, 6.87], [-1.98, 1.42, 7.98], [-3.95, 1.42, 8.34], [-1.98, 2.82, 9.7], [-1.98, 0.03, 9.71], [-1.97, 4.27, 10.93], [-3.95, 1.42, 10.94], [-3.95, 4.27, 11.14], [-1.98, 2.84, 12.42], [-1.98, 0.0, 12.42], [-0.0, 1.42, 13.7], [-0.0, 4.27, 13.87], [-1.98, 1.42, 13.92], [-1.98, 2.89, 15.12], [-1.98, 5.64, 15.12], [-0.0, 4.27, 16.48], [-1.98, 4.27, 16.77], [-1.98, 2.91, 18.04], [-1.98, 5.63, 18.04], [-0.0, 1.42, 18.21], [-1.98, 4.27, 20.22], [-3.95, 2.78, 20.39], [-3.95, 0.06, 20.39], [-3.95, 1.42, 21.66], [-1.98, 1.42, 21.95], [-0.0, 2.8, 23.31], [-0.0, 0.05, 23.31], [-3.95, 4.27, 24.52], [-1.98, 1.42, 24.56], [-1.98, 4.27, 24.73], [-3.95, 2.84, 26.01], [-3.95, 0.0, 26.01], [-1.98, 1.53, 27.32], [-1.96, 4.26, 27.48], [-3.95, 1.43, 27.53], [-4.13, 2.83, 28.79], [-3.85, 5.59, 28.65], [-1.97, 4.02, 30.13], [-3.94, 4.37, 30.44], [-7.71, 3.0, 31.61], [-0.16, 0.16, 31.5], [-1.96, 1.81, 31.78], [-7.91, 4.26, 7.36], [-5.93, 2.86, 6.86], [-5.93, 5.66, 6.87], [-5.93, 1.42, 7.98], [-7.91, 1.42, 8.34], [-5.94, 2.82, 9.7], [-5.93, 0.03, 9.71], [-5.93, 4.27, 10.93], [-7.9, 1.42, 10.94], [-7.91, 4.27, 11.14], [-5.93, 2.84, 12.42], [-5.93, 0.0, 12.42], [-3.95, 1.42, 13.7], [-3.95, 4.27, 13.87], [-5.93, 1.42, 13.92], [-5.93, 2.89, 15.12], [-5.93, 5.64, 15.12], [-3.95, 4.27, 16.48], [-5.93, 4.27, 16.77], [-5.93, 2.91, 18.04], [-5.93, 5.63, 18.04], [-3.95, 1.42, 18.21], [-5.93, 4.27, 20.22], [0.0, 2.78, 20.39], [0.0, 0.06, 20.39], [0.0, 1.42, 21.66], [-5.93, 1.42, 21.95], [-3.95, 2.8, 23.31], [-3.95, 0.05, 23.31], [0.0, 4.27, 24.52], [-5.93, 1.42, 24.56], [-5.93, 4.27, 24.73], [0.0, 2.84, 26.01], [0.0, 0.0, 26.01], [-5.93, 1.33, 27.3], [-5.92, 4.3, 27.49], [-7.9, 1.44, 27.52], [-7.74, 2.85, 28.76], [-0.1, 5.61, 28.66], [-5.92, 4.59, 30.1], [-0.01, 4.38, 30.43], [-4.12, 3.02, 31.66], [-3.78, 0.18, 31.47], [-5.92, 1.45, 31.03], [-1.44, 2.08, 56.57], [-0.7, 0.31, 57.14], [-6.52, 3.26, 55.24], [-0.61, 3.25, 55.2], [-1.24, 2.32, 53.47], [-0.61, 0.4, 53.5], [-1.24, 5.16, 51.79], [-0.61, 3.25, 51.78], [-1.24, 2.32, 50.07], [-0.61, 0.4, 50.07], [-1.24, 5.16, 48.36], [-0.61, 3.25, 48.36], [-1.24, 2.32, 46.65], [-0.61, 0.4, 46.65], [-6.52, 3.27, 44.94], [-0.61, 3.25, 44.94], [-1.24, 2.32, 43.23], [-0.61, 0.4, 43.23], [-1.24, 5.16, 41.52], [-0.61, 3.25, 41.52], [-1.24, 2.32, 39.8], [-0.61, 0.4, 39.8], [-1.24, 5.16, 38.11], [-0.61, 3.25, 38.1], [-1.25, 2.32, 36.37], [-0.62, 0.41, 36.38], [-1.45, 4.93, 35.01], [-0.7, 3.17, 34.49], [-4.07, 3.98, 56.57], [-3.34, 2.21, 57.14], [-1.25, 5.16, 55.24], [-3.25, 5.15, 55.2], [-3.88, 4.21, 53.47], [-3.25, 2.3, 53.5], [-3.88, 1.37, 51.79], [-3.24, 5.14, 51.78], [-3.88, 4.22, 50.07], [-3.24, 2.3, 50.07], [-3.88, 1.37, 48.36], [-3.24, 5.14, 48.36], [-3.88, 4.22, 46.65], [-3.24, 2.3, 46.65], [-1.24, 5.16, 44.94], [-3.24, 5.14, 44.94], [-3.88, 4.22, 43.23], [-3.24, 2.3, 43.23], [-3.88, 1.37, 41.52], [-3.24, 5.14, 41.52], [-3.88, 4.22, 39.8], [-3.24, 2.3, 39.8], [-3.88, 1.37, 38.11], [-3.25, 5.14, 38.09], [-3.88, 4.21, 36.36], [-3.25, 2.3, 36.39], [-4.05, 1.13, 35.0], [-3.35, 5.04, 34.44], [-6.71, 0.18, 56.57], [-5.97, 4.11, 57.14], [-3.88, 1.37, 55.24], [-5.88, 1.35, 55.2], [-6.52, 0.42, 53.47], [-5.88, 4.19, 53.5], [-6.52, 3.27, 51.79], [-5.88, 1.35, 51.78], [-6.52, 0.42, 50.07], [-5.88, 4.2, 50.07], [-6.52, 3.27, 48.36], [-5.88, 1.35, 48.36], [-6.52, 0.42, 46.65], [-5.88, 4.2, 46.65], [-3.88, 1.37, 44.94], [-5.88, 1.35, 44.94], [-6.52, 0.42, 43.23], [-5.88, 4.2, 43.23], [-6.52, 3.27, 41.52], [-5.88, 1.35, 41.52], [-6.52, 0.42, 39.8], [-5.88, 4.2, 39.8], [-6.52, 3.27, 38.11], [-5.89, 1.35, 38.08], [-6.53, 0.42, 36.34], [-5.89, 4.2, 36.38], [-6.7, 3.04, 34.99], [-5.95, 1.28, 34.46]], "relaxed_positions_A": [[-3.95, 4.26, 7.36], [-1.98, 2.86, 6.86], [-1.98, 5.66, 6.87], [-1.98, 1.42, 7.98], [-3.95, 1.42, 8.34], [-1.98, 2.82, 9.7], [-1.98, 0.03, 9.71], [-1.97, 4.27, 10.93], [-3.95, 1.42, 10.94], [-3.95, 4.27, 11.14], [-1.98, 2.84, 12.42], [-1.98, 0.0, 12.42], [0.0, 1.42, 13.7], [0.0, 4.27, 13.87], [-1.98, 1.42, 13.92], [-1.98, 2.89, 15.12], [-1.98, 5.64, 15.12], [0.0, 4.27, 16.48], [-1.98, 4.27, 16.77], [-1.98, 2.91, 18.04], [-1.98, 5.63, 18.04], [0.0, 1.42, 18.21], [-1.98, 4.27, 20.22], [-3.95, 2.78, 20.39], [-3.95, 0.06, 20.39], [-3.95, 1.42, 21.66], [-1.98, 1.42, 21.95], [0.0, 2.8, 23.31], [0.0, 0.05, 23.31], [-3.95, 4.27, 24.52], [-1.98, 1.42, 24.56], [-1.98, 4.27, 24.73], [-3.95, 2.84, 26.01], [-3.95, 0.0, 26.01], [-1.98, 1.53, 27.32], [-1.97, 4.25, 27.47], [-3.95, 1.42, 27.51], [-4.12, 2.82, 28.79], [-3.85, 5.6, 28.66], [-1.97, 4.02, 30.12], [-3.94, 4.35, 30.43], [-7.7, 2.97, 31.6], [-0.15, 0.12, 31.51], [-1.96, 1.76, 31.6], [-7.91, 4.26, 7.36], [-5.93, 2.86, 6.86], [-5.93, 5.66, 6.87], [-5.93, 1.42, 7.98], [-7.91, 1.42, 8.34], [-5.94, 2.82, 9.7], [-5.93, 0.03, 9.71], [-5.93, 4.27, 10.93], [-7.9, 1.42, 10.94], [-7.91, 4.27, 11.14], [-5.93, 2.84, 12.42], [-5.93, 0.0, 12.42], [-3.95, 1.42, 13.7], [-3.95, 4.27, 13.87], [-5.93, 1.42, 13.92], [-5.93, 2.89, 15.12], [-5.93, 5.64, 15.12], [-3.95, 4.27, 16.48], [-5.93, 4.27, 16.77], [-5.93, 2.91, 18.04], [-5.93, 5.63, 18.04], [-3.95, 1.42, 18.21], [-5.93, 4.27, 20.22], [0.0, 2.78, 20.39], [0.0, 0.06, 20.39], [0.0, 1.42, 21.66], [-5.93, 1.42, 21.95], [-3.95, 2.8, 23.31], [-3.95, 0.05, 23.31], [0.0, 4.27, 24.52], [-5.93, 1.42, 24.56], [-5.93, 4.27, 24.73], [0.0, 2.84, 26.01], [0.0, 0.0, 26.01], [-5.93, 1.33, 27.3], [-5.92, 4.29, 27.48], [-7.91, 1.43, 27.51], [-7.74, 2.84, 28.77], [-0.1, 5.61, 28.67], [-5.92, 4.57, 30.08], [0.0, 4.36, 30.42], [-4.12, 2.99, 31.64], [-3.8, 0.15, 31.47], [-5.92, 1.44, 30.94], [-1.45, 2.09, 56.56], [-0.71, 0.32, 57.14], [-6.53, 3.27, 55.23], [-0.62, 3.26, 55.2], [-1.26, 2.33, 53.47], [-0.62, 0.41, 53.5], [-1.26, 5.18, 51.78], [-0.62, 3.26, 51.78], [-1.26, 2.33, 50.07], [-0.62, 0.42, 50.07], [-1.26, 5.18, 48.36], [-0.62, 3.26, 48.36], [-1.26, 2.33, 46.64], [-0.62, 0.42, 46.64], [-6.53, 3.28, 44.93], [-0.62, 3.26, 44.93], [-1.26, 2.33, 43.22], [-0.62, 0.42, 43.22], [-1.26, 5.18, 41.51], [-0.62, 3.26, 41.51], [-1.26, 2.33, 39.8], [-0.62, 0.42, 39.8], [-1.26, 5.17, 38.1], [-0.63, 3.26, 38.08], [-1.27, 2.33, 36.37], [-0.63, 0.42, 36.37], [-1.49, 4.93, 35.0], [-0.74, 3.16, 34.45], [-4.08, 3.99, 56.56], [-3.35, 2.22, 57.14], [-1.26, 5.17, 55.23], [-3.26, 5.16, 55.2], [-3.89, 4.23, 53.47], [-3.26, 2.31, 53.5], [-3.89, 1.38, 51.78], [-3.26, 5.16, 51.78], [-3.89, 4.23, 50.07], [-3.26, 2.31, 50.07], [-3.89, 1.38, 48.36], [-3.26, 5.16, 48.36], [-3.89, 4.23, 46.64], [-3.26, 2.31, 46.64], [-1.26, 5.18, 44.93], [-3.26, 5.16, 44.93], [-3.89, 4.23, 43.22], [-3.26, 2.31, 43.22], [-3.89, 1.38, 41.51], [-3.26, 5.16, 41.51], [-3.89, 4.23, 39.8], [-3.26, 2.31, 39.8], [-3.9, 1.38, 38.11], [-3.27, 5.15, 38.08], [-3.9, 4.22, 36.36], [-3.27, 2.31, 36.38], [-4.09, 1.14, 35.0], [-3.39, 5.04, 34.41], [-6.72, 0.2, 56.56], [-5.98, 4.12, 57.14], [-3.89, 1.38, 55.23], [-5.9, 1.37, 55.2], [-6.53, 0.43, 53.47], [-5.9, 4.21, 53.5], [-6.53, 3.28, 51.78], [-5.89, 1.36, 51.78], [-6.53, 0.43, 50.07], [-5.89, 4.21, 50.07], [-6.53, 3.28, 48.36], [-5.89, 1.36, 48.36], [-6.53, 0.43, 46.64], [-5.89, 4.21, 46.64], [-3.89, 1.38, 44.93], [-5.89, 1.36, 44.93], [-6.53, 0.43, 43.22], [-5.89, 4.21, 43.22], [-6.53, 3.28, 41.51], [-5.89, 1.36, 41.51], [-6.53, 0.43, 39.8], [-5.89, 4.21, 39.8], [-6.54, 3.28, 38.1], [-5.9, 1.36, 38.07], [-6.54, 0.43, 36.33], [-5.91, 4.21, 36.37], [-6.74, 3.04, 34.98], [-5.99, 1.28, 34.42]], "largest_force_eV_per_A": 0.018}, "notes_on_the_results": {"warnings": ["Alone, the slab of BAs has states deep in its gap, as a face that isn't fully reconstructed does. Its bare levels, the dipole and the work may therefore be far from a real surface's, and so may the line-up where the crystals hardly bond."]}, "run_times": ["structure search with the learned potential PET-MAD and D3 (172 atoms): 480 s on 16 vCPUs (AMD EPYC).", "r²SCAN+rVV10 potentials and edges of a bulk crystal in our DFT code, 2 runs (2 to 22 atoms): 4 to 7 s each on 16 vCPUs (AMD EPYC).", "HSE06 band edges of a bulk crystal in our DFT code (22 atoms): 16 s on 60 vCPUs (Intel Xeon).", "HSE06 band edges of a bulk crystal in our DFT code (2 atoms): 8 s on 16 vCPUs (Intel Xeon).", "r²SCAN+rVV10 relaxation of a slab in our DFT code, 3 runs (84 to 172 atoms): 83 to 672 s each on 16 vCPUs (Intel Xeon).", "r²SCAN+rVV10 single point of a slab in our DFT code, 3 runs (84 to 172 atoms): 49 to 412 s each on 16 vCPUs (Intel Xeon)."]}